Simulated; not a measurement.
{"series": "Pairs of an interstitial H with a defect on a site of Al in rhombohedral LaAlO3, at the charge -2", "what_changes": "the partner", "about": "These values are gathered from the members' own records, and the series may have further members that aren't given here. A pair of members is compared in the methods that have both. The methods disagree on it if two put it in opposite orders, each by more than any stated margin, and it's otherwise too close to tell if one is within that margin. Signs are counted likewise. A percentage is null where the mean size is within the margin. Agreement between methods doesn't show that they're right.", "quantities": [{"quantity": "the relaxation volume with the Fermi level tied to the valence band's edge, in Å³", "methods_and_checks": ["Plane-wave PAW DFT, from supercells' stresses, with each method on its own lattice. Against measurements, and as a share of their mean size, HSE06 missed the volumes of 12 dopants in Si, Ge, GaAs and diamond by 20% on average, the pressure shifts of 16 levels in Si, Ge, GaAs and InP by 19%, and the traceless dipoles of 6 defects in Si and diamond by 26%, with every clear sign right. Most of those levels' shifts are largely the band's own. No other host was checked, and so no oxide or nitride."], "members": [{"member": "Mg on a site of Al", "HSE06": 15.4, "DD-r²SCAN": 14.8, "r²SCAN": 14.7, "HSEsol": 14.4}, {"member": "a vacancy of Al", "HSE06": 7.5, "DD-r²SCAN": 6.9, "r²SCAN": 7.0}], "agreement": {"margin": 0.7, "all methods": {"on_each_member's_sign": {"agree": 2, "disagree": 0}, "on_each_pair's_order": {"agree": 1, "disagree": 0}}, "DD-r²SCAN against HSE06": {"on_each_member's_sign": {"agree": 2, "disagree": 0}, "on_each_pair's_order": {"agree": 1, "disagree": 0}, "mean_difference": -0.6, "mean_absolute_difference_as_percent_of_the_mean_size": 5.2, "mean_absolute_difference_in_changes_between_members_as_percent_of_their_mean_size": 0.0}, "r²SCAN against HSE06": {"on_each_member's_sign": {"agree": 2, "disagree": 0}, "on_each_pair's_order": {"agree": 1, "disagree": 0}, "mean_difference": -0.6, "mean_absolute_difference_as_percent_of_the_mean_size": 5.2, "mean_absolute_difference_in_changes_between_members_as_percent_of_their_mean_size": 2.5}}}]}